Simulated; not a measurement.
{"series": "Thermal ALD on Rh(111) from Rh(CH2CHCH2)3", "what_changes": "the co-reactant", "about": "These values are gathered from the members' own records, and the series may have further members that aren't given here. A pair of members is compared in the methods that have both. The methods disagree on it if two put it in opposite orders, each by more than any stated margin, and it's otherwise too close to tell if one is within that margin. Signs are counted likewise. A percentage is null where the mean size is within the margin. Agreement between methods doesn't show that they're right.", "quantities": [{"quantity": "the lowest temperature at which the film grows, limited or not, in K", "methods_and_checks": ["Our own mean-field simulations of thermal ALD on one face of the film, every 25 °C from 50 to 650 °C, with rate constants from plane-wave DFT: rev-vdW-DF2's structures and vibrations, and each functional's single points. Doses are 10 Pa of the precursor for 2 s and 100 Pa of each co-reactant for 10 s. optB88-vdW is close kin to rev-vdW-DF2, and RPBE has no dispersion, which can give a molecule a false barrier to landing. The model has only the film's own surface and buries free carbon only where a quantity says so, so it can miss the decomposition that ends a real window. It assumes that by-products never return, so that an uphill cycle can run, that a dose of Si or B limits itself, and that just one layer of a compound film can react in a cycle, and mixes freely. It also assumes that H and a co-reactant's own species don't crowd the precursor's, though in DFT's layers they do. Many windows rest on that, so a note gives rev-vdW-DF2's value with shared crowding where it differs. Each cycle has its own list of steps, whose choice can change a carbon-bearing precursor's growth hundreds of times, and decide whether there is any. A full layer can jam, since a step's products need their whole size in it, which can give a false lack of growth. Growth can be very sensitive to those sizes: making one residue 7% smaller cut one cycle's a hundredfold, and giving fragments that differ only in H their own sizes, in place of one, moved some onsets by over 200 K, in several functionals alike. Growth counts as the film's where it's near its composition, the precursor doesn't go on depositing with its residues, and no one foreign solid stays favoured, with over one atom a nm² of its foreign elements on the face, through all the doses (in unlimited growth, the precursor's) of the last cycle, or of most of the last ones where they swing. One usually is after some dose, so a real film may be impure. Growth doesn't count as self-limited where a longer dose of the precursor, or of a co-reactant with Al or Zn, was found to raise the deposit steeply, to several layers. All four functionals put every checked deposition from a halide, a carbonyl or RuO4 too far uphill, by about half of its enthalpy's mean size, so a lack of growth, or etching, may be false even where they agree. This model missed our pass mark against published processes (70% of each outcome right, and temperatures within 50 K, better than guessing their median and 75% in order). So did an earlier version, whose cases guided its changes. It ran at its own doses, on flat faces, and is fitted to no case, but wasn't built blind to any. Growth counted, self-limited or not, at any temperature that the paper tried, unless one foreign solid stayed favoured. The figures are rev-vdW-DF2's. Its new cases are too few for a pass. Of 6 processes that grew the metal, it grew it in 3, but all of those are just old cases with one more dose. In 6 that grew an oxide or a nitride, it grew no metal, but nothing else either. For 7 precursors, its temperatures of decomposition were a mean 219 K from the published ones (42% of the absolute temperature; +162 K with its sign), or 120 K (23%; +40 K) if their carbon can become graphite, against 85 K for guessing their median. Many of the published ones are only upper bounds, and one is disputed. On the old cases, which are no test of the changes, it grew the metal in 19 of the 24 that did (RPBE in 4, and rev-vdW-DF2 in 2 if every adsorbate crowds every other), and wrongly in 3 of the 11 that didn't. It was off by 78 K (16%; +58 K) in 18 lowest reported temperatures of growth, against 47 K for guessing, and by 267 K (50%; +255 K) in 8 of decomposition, or 126 K (24%; +37 K) with graphite, against 86 K. Temperatures outside 50 to 650 °C count as those ends, and without graphite 9 of the 15 precursors didn't decompose below 650 °C. Most of the processes that grew the metal burn the ligands of Ru, Rh or Ir, and none confirms the model's growth from a chloride, or of a silicide or an aluminide. The model also missed our pass mark on published processes for Co, Cu, Ni, Pt, W and four nitrides, with no silicide or aluminide among them. They were listed beforehand, but the model was then changed after runs on closely related cycles, and a few weren't calculated. In rev-vdW-DF2 it grew the metal in 13 of 15 that did (7 if every adsorbate crowds every other, and 4 in RPBE), though two of those were only a Cu precursor's own decomposition. The count stayed at 13 until more of nitrogen's steps were added, which made it 14, but that came after these results had been seen, so the gain is no test. It grew the metal in just 2 of 12 more that had been set aside as poorer tests. It grew a conducting nitride in 2 of 10 that did, and only from 450 °C. Of 28 that gave an oxide, another nitride or nothing, it wrongly grew the conductor in 11 (4 with that crowding), and nothing in 14. With O₂ or O₃ as the only co-reactant, all 12 processes of Co, Cu, Ni and W really gave oxides, but it gave the metal in 7. It was off by a mean 122 K (23% of the absolute temperature; +89 K with its sign) in 11 lowest reported temperatures of growth, most of all on the nitrides, against 79 K for guessing their median. In 11 temperatures of decomposition, many only bounds and none on Cu or Ni, it was off by 264 K (51%; +264 K), or 135 K (26%; +84 K) with graphite, against 66 K. Those figures count as 650 °C the 2 that didn't grow below that, and the 7 that didn't decompose (1 with graphite)."], "members": [{"member": "(CH3)2NNH2", "note": "None up to 923 K in rev-vdW-DF2, r²SCAN+rVV10 and optB88-vdW. With shared crowding, 523 K. The cycles already deposit from 498 K in rev-vdW-DF2 (solid C), 548 K in r²SCAN+rVV10 (solid C) and 448 K in optB88-vdW (solid C), and only the favouring of that solid keeps this from counting. How much of it would form wasn't calculated. As the precursor lands, a ligand already lets go of much of its hold on the metal, so its binding includes that, and its first barriers aren't those of the whole molecule. Whether a search finds such a form is partly chance, and can make similar precursors' binding differ by over 2 eV. The precursor's carbon has no sink in the model's main runs, so any that stays shuts the face, and limits the growth by assumption. A lack of deposition by the precursor alone, or a window's upper end, is therefore no sign that it's stable. In the other limit, if its carbon can also become graphite with no barrier, which may be too easy, the precursor alone first goes on depositing at 175 °C in rev-vdW-DF2. Only bare C atoms and chains become graphite, so any other fragments can jam the face, and delay that by over 100 K. At 200 °C in rev-vdW-DF2; 275 °C in r²SCAN+rVV10; 300 °C in RPBE the cycles don't settle, but swing, and their mean is given. Such swings need the model's uniform layer, and may not be real.", "RPBE": 598.0}, {"member": "(CH3)3CNH2", "note": "None up to 923 K in rev-vdW-DF2, r²SCAN+rVV10, optB88-vdW and RPBE. The cycles already deposit from 673 K in rev-vdW-DF2 (solid C), 698 K in r²SCAN+rVV10 (solid C) and 573 K in optB88-vdW (solid C), and only the favouring of that solid keeps this from counting. How much of it would form wasn't calculated. As the precursor lands, a ligand already lets go of much of its hold on the metal, so its binding includes that, and its first barriers aren't those of the whole molecule. Whether a search finds such a form is partly chance, and can make similar precursors' binding differ by over 2 eV. The precursor's carbon has no sink in the model's main runs, so any that stays shuts the face, and limits the growth by assumption. A lack of deposition by the precursor alone, or a window's upper end, is therefore no sign that it's stable. In the other limit, if its carbon can also become graphite with no barrier, which may be too easy, the precursor alone first goes on depositing at 175 °C in rev-vdW-DF2. Only bare C atoms and chains become graphite, so any other fragments can jam the face, and delay that by over 100 K."}, {"member": "CH3CH(CH3)OH", "note": "None up to 923 K in rev-vdW-DF2, r²SCAN+rVV10, optB88-vdW and RPBE. The cycles already deposit from 673 K in rev-vdW-DF2 (solid C), 698 K in r²SCAN+rVV10 (solid C) and 573 K in optB88-vdW (solid C), and only the favouring of that solid keeps this from counting. How much of it would form wasn't calculated. As the precursor lands, a ligand already lets go of much of its hold on the metal, so its binding includes that, and its first barriers aren't those of the whole molecule. Whether a search finds such a form is partly chance, and can make similar precursors' binding differ by over 2 eV. The precursor's carbon has no sink in the model's main runs, so any that stays shuts the face, and limits the growth by assumption. A lack of deposition by the precursor alone, or a window's upper end, is therefore no sign that it's stable. In the other limit, if its carbon can also become graphite with no barrier, which may be too easy, the precursor alone first goes on depositing at 175 °C in rev-vdW-DF2. Only bare C atoms and chains become graphite, so any other fragments can jam the face, and delay that by over 100 K."}, {"member": "CH3CH2I and then H2", "note": "Perhaps lower in rev-vdW-DF2, r²SCAN+rVV10, optB88-vdW and RPBE. At 250 °C rev-vdW-DF2 favours solid C after Rh(CH2CHCH2)3, by 1.16 eV an atom; and C after CH3CH2I, by 1.11 eV an atom. The model keeps such atoms on top, for another dose to remove, so a real film may be less pure, or that solid. As the precursor lands, a ligand already lets go of much of its hold on the metal, so its binding includes that, and its first barriers aren't those of the whole molecule. Whether a search finds such a form is partly chance, and can make similar precursors' binding differ by over 2 eV. The precursor's carbon has no sink in the model's main runs, so any that stays shuts the face, and limits the growth by assumption. A lack of deposition by the precursor alone, or a window's upper end, is therefore no sign that it's stable. In the other limit, if its carbon can also become graphite with no barrier, which may be too easy, the precursor alone first goes on depositing at 175 °C in rev-vdW-DF2. Only bare C atoms and chains become graphite, so any other fragments can jam the face, and delay that by over 100 K.", "rev-vdW-DF2": 323.0, "r²SCAN+rVV10": 323.0, "optB88-vdW": 323.0, "RPBE": 323.0}, {"member": "CH3CH2OH", "note": "None up to 923 K in rev-vdW-DF2, r²SCAN+rVV10, optB88-vdW and RPBE. The cycles already deposit from 673 K in rev-vdW-DF2 (solid C), 698 K in r²SCAN+rVV10 (solid C) and 573 K in optB88-vdW (solid C), and only the favouring of that solid keeps this from counting. How much of it would form wasn't calculated. As the precursor lands, a ligand already lets go of much of its hold on the metal, so its binding includes that, and its first barriers aren't those of the whole molecule. Whether a search finds such a form is partly chance, and can make similar precursors' binding differ by over 2 eV. The precursor's carbon has no sink in the model's main runs, so any that stays shuts the face, and limits the growth by assumption. A lack of deposition by the precursor alone, or a window's upper end, is therefore no sign that it's stable. In the other limit, if its carbon can also become graphite with no barrier, which may be too easy, the precursor alone first goes on depositing at 175 °C in rev-vdW-DF2. Only bare C atoms and chains become graphite, so any other fragments can jam the face, and delay that by over 100 K."}, {"member": "CH3OH", "note": "None up to 923 K in rev-vdW-DF2, r²SCAN+rVV10, optB88-vdW and RPBE. The cycles already deposit from 673 K in rev-vdW-DF2 (solid C), 698 K in r²SCAN+rVV10 (solid C) and 573 K in optB88-vdW (solid C), and only the favouring of that solid keeps this from counting. How much of it would form wasn't calculated. As the precursor lands, a ligand already lets go of much of its hold on the metal, so its binding includes that, and its first barriers aren't those of the whole molecule. Whether a search finds such a form is partly chance, and can make similar precursors' binding differ by over 2 eV. The precursor's carbon has no sink in the model's main runs, so any that stays shuts the face, and limits the growth by assumption. A lack of deposition by the precursor alone, or a window's upper end, is therefore no sign that it's stable. In the other limit, if its carbon can also become graphite with no barrier, which may be too easy, the precursor alone first goes on depositing at 175 °C in rev-vdW-DF2. Only bare C atoms and chains become graphite, so any other fragments can jam the face, and delay that by over 100 K."}, {"member": "H2", "note": "Perhaps lower in rev-vdW-DF2, r²SCAN+rVV10, optB88-vdW and RPBE. At 250 °C rev-vdW-DF2 favours solid C after Rh(CH2CHCH2)3, by 1.16 eV an atom. The model keeps such atoms on top, for another dose to remove, so a real film may be less pure, or that solid. As the precursor lands, a ligand already lets go of much of its hold on the metal, so its binding includes that, and its first barriers aren't those of the whole molecule. Whether a search finds such a form is partly chance, and can make similar precursors' binding differ by over 2 eV. The precursor's carbon has no sink in the model's main runs, so any that stays shuts the face, and limits the growth by assumption. A lack of deposition by the precursor alone, or a window's upper end, is therefore no sign that it's stable. In the other limit, if its carbon can also become graphite with no barrier, which may be too easy, the precursor alone first goes on depositing at 175 °C in rev-vdW-DF2. Only bare C atoms and chains become graphite, so any other fragments can jam the face, and delay that by over 100 K.", "rev-vdW-DF2": 323.0, "r²SCAN+rVV10": 323.0, "optB88-vdW": 323.0, "RPBE": 323.0}, {"member": "H2O", "note": "With shared crowding, none. The cycles already deposit from 523 K in rev-vdW-DF2 (solid C), 548 K in r²SCAN+rVV10 (solid C), 523 K in optB88-vdW (solid C) and 723 K in RPBE (solid C), and only the favouring of that solid keeps this from counting. How much of it would form wasn't calculated. At 350 °C rev-vdW-DF2 favours solid C after Rh(CH2CHCH2)3, by 1.14 eV an atom. The model keeps such atoms on top, for another dose to remove, so a real film may be less pure, or that solid. As the precursor lands, a ligand already lets go of much of its hold on the metal, so its binding includes that, and its first barriers aren't those of the whole molecule. Whether a search finds such a form is partly chance, and can make similar precursors' binding differ by over 2 eV. The precursor's carbon has no sink in the model's main runs, so any that stays shuts the face, and limits the growth by assumption. A lack of deposition by the precursor alone, or a window's upper end, is therefore no sign that it's stable. In the other limit, if its carbon can also become graphite with no barrier, which may be too easy, the precursor alone first goes on depositing at 175 °C in rev-vdW-DF2. Only bare C atoms and chains become graphite, so any other fragments can jam the face, and delay that by over 100 K. Growth counts as self-limited at 625 to 650 °C in RPBE, though it's unlimited at a lower temperature. Only thresholds tell the two apart, so it may still rise in step with the dose.", "rev-vdW-DF2": 573.0, "r²SCAN+rVV10": 598.0, "optB88-vdW": 548.0, "RPBE": 898.0}, {"member": "H2O2", "note": "With shared crowding, 723 K. The cycles already deposit from 448 K in rev-vdW-DF2 (solid C), 498 K in r²SCAN+rVV10 (solid C), 448 K in optB88-vdW (solid C) and 498 K in RPBE (solid C), and only the favouring of that solid keeps this from counting. How much of it would form wasn't calculated. At 300 °C rev-vdW-DF2 favours solid C after Rh(CH2CHCH2)3, by 1.15 eV an atom; and RhO2 after H2O2, by 0.09 eV an atom. The model keeps such atoms on top, for another dose to remove, so a real film may be less pure, or that solid. Its outcome depends on steps whose tops weren't found. As the precursor lands, a ligand already lets go of much of its hold on the metal, so its binding includes that, and its first barriers aren't those of the whole molecule. Whether a search finds such a form is partly chance, and can make similar precursors' binding differ by over 2 eV. The precursor's carbon has no sink in the model's main runs, so any that stays shuts the face, and limits the growth by assumption. A lack of deposition by the precursor alone, or a window's upper end, is therefore no sign that it's stable. In the other limit, if its carbon can also become graphite with no barrier, which may be too easy, the precursor alone first goes on depositing at 175 °C in rev-vdW-DF2. Only bare C atoms and chains become graphite, so any other fragments can jam the face, and delay that by over 100 K.", "rev-vdW-DF2": 473.0, "r²SCAN+rVV10": 523.0, "optB88-vdW": 473.0, "RPBE": 548.0}, {"member": "HCHO", "note": "None up to 923 K in rev-vdW-DF2, r²SCAN+rVV10, optB88-vdW and RPBE. The cycles already deposit from 398 K in rev-vdW-DF2 (solid C), 448 K in r²SCAN+rVV10 (solid C), 398 K in optB88-vdW (solid C) and 573 K in RPBE (solid C), and only the favouring of that solid keeps this from counting. How much of it would form wasn't calculated. As the precursor lands, a ligand already lets go of much of its hold on the metal, so its binding includes that, and its first barriers aren't those of the whole molecule. Whether a search finds such a form is partly chance, and can make similar precursors' binding differ by over 2 eV. The precursor's carbon has no sink in the model's main runs, so any that stays shuts the face, and limits the growth by assumption. A lack of deposition by the precursor alone, or a window's upper end, is therefore no sign that it's stable. In the other limit, if its carbon can also become graphite with no barrier, which may be too easy, the precursor alone first goes on depositing at 175 °C in rev-vdW-DF2. Only bare C atoms and chains become graphite, so any other fragments can jam the face, and delay that by over 100 K. Growth counts as self-limited at 650 °C in RPBE, though it's unlimited at a lower temperature. Only thresholds tell the two apart, so it may still rise in step with the dose. "}, {"member": "HCOOH", "note": "None up to 923 K in rev-vdW-DF2, r²SCAN+rVV10, optB88-vdW and RPBE. With shared crowding, 673 K. The cycles already deposit from 623 K in rev-vdW-DF2 (solid C), 573 K in r²SCAN+rVV10 (solid C), 548 K in optB88-vdW (solid C) and 673 K in RPBE (solid C), and only the favouring of that solid keeps this from counting. How much of it would form wasn't calculated. As the precursor lands, a ligand already lets go of much of its hold on the metal, so its binding includes that, and its first barriers aren't those of the whole molecule. Whether a search finds such a form is partly chance, and can make similar precursors' binding differ by over 2 eV. The precursor's carbon has no sink in the model's main runs, so any that stays shuts the face, and limits the growth by assumption. A lack of deposition by the precursor alone, or a window's upper end, is therefore no sign that it's stable. In the other limit, if its carbon can also become graphite with no barrier, which may be too easy, the precursor alone first goes on depositing at 175 °C in rev-vdW-DF2. Only bare C atoms and chains become graphite, so any other fragments can jam the face, and delay that by over 100 K. At 50 °C in optB88-vdW the cycles don't settle, but swing, and their mean is given. Such swings need the model's uniform layer, and may not be real."}, {"member": "HI and then H2", "note": "Perhaps lower in rev-vdW-DF2 and RPBE. With shared crowding, 348 K. The cycles already deposit from 323 K in r²SCAN+rVV10 (solid RhI3) and 323 K in optB88-vdW (solid RhI3), and only the favouring of that solid keeps this from counting. How much of it would form wasn't calculated. At 250 °C rev-vdW-DF2 favours solid C after Rh(CH2CHCH2)3, by 1.16 eV an atom; and C after HI, by 0.83 eV an atom. The model keeps such atoms on top, for another dose to remove, so a real film may be less pure, or that solid. As the precursor lands, a ligand already lets go of much of its hold on the metal, so its binding includes that, and its first barriers aren't those of the whole molecule. Whether a search finds such a form is partly chance, and can make similar precursors' binding differ by over 2 eV. The precursor's carbon has no sink in the model's main runs, so any that stays shuts the face, and limits the growth by assumption. A lack of deposition by the precursor alone, or a window's upper end, is therefore no sign that it's stable. In the other limit, if its carbon can also become graphite with no barrier, which may be too easy, the precursor alone first goes on depositing at 175 °C in rev-vdW-DF2. Only bare C atoms and chains become graphite, so any other fragments can jam the face, and delay that by over 100 K.", "rev-vdW-DF2": 323.0, "r²SCAN+rVV10": 348.0, "optB88-vdW": 348.0, "RPBE": 323.0}, {"member": "N2H4", "note": "With shared crowding, 548 K. The cycles already deposit from 548 K in r²SCAN+rVV10 (solid C), 498 K in optB88-vdW (solid C) and 548 K in RPBE (solid C), and only the favouring of that solid keeps this from counting. How much of it would form wasn't calculated. At 325 °C rev-vdW-DF2 favours solid C after Rh(CH2CHCH2)3, by 1.16 eV an atom. The model keeps such atoms on top, for another dose to remove, so a real film may be less pure, or that solid. As the precursor lands, a ligand already lets go of much of its hold on the metal, so its binding includes that, and its first barriers aren't those of the whole molecule. Whether a search finds such a form is partly chance, and can make similar precursors' binding differ by over 2 eV. The precursor's carbon has no sink in the model's main runs, so any that stays shuts the face, and limits the growth by assumption. A lack of deposition by the precursor alone, or a window's upper end, is therefore no sign that it's stable. In the other limit, if its carbon can also become graphite with no barrier, which may be too easy, the precursor alone first goes on depositing at 175 °C in rev-vdW-DF2. Only bare C atoms and chains become graphite, so any other fragments can jam the face, and delay that by over 100 K.", "rev-vdW-DF2": 523.0, "r²SCAN+rVV10": 573.0, "optB88-vdW": 523.0, "RPBE": 573.0}, {"member": "N2O", "note": "With shared crowding, 573 K. The cycles already deposit from 498 K in rev-vdW-DF2 (solid C), 523 K in r²SCAN+rVV10 (solid C), 473 K in optB88-vdW (solid C) and 573 K in RPBE (solid C), and only the favouring of that solid keeps this from counting. How much of it would form wasn't calculated. At 350 °C rev-vdW-DF2 favours solid C after Rh(CH2CHCH2)3, by 1.14 eV an atom; and RhO2 after N2O, by 0.07 eV an atom. The model keeps such atoms on top, for another dose to remove, so a real film may be less pure, or that solid. As the precursor lands, a ligand already lets go of much of its hold on the metal, so its binding includes that, and its first barriers aren't those of the whole molecule. Whether a search finds such a form is partly chance, and can make similar precursors' binding differ by over 2 eV. The precursor's carbon has no sink in the model's main runs, so any that stays shuts the face, and limits the growth by assumption. A lack of deposition by the precursor alone, or a window's upper end, is therefore no sign that it's stable. In the other limit, if its carbon can also become graphite with no barrier, which may be too easy, the precursor alone first goes on depositing at 175 °C in rev-vdW-DF2. Only bare C atoms and chains become graphite, so any other fragments can jam the face, and delay that by over 100 K.", "rev-vdW-DF2": 548.0, "r²SCAN+rVV10": 573.0, "optB88-vdW": 523.0, "RPBE": 648.0}, {"member": "NH3", "note": "None up to 923 K in optB88-vdW and RPBE. With shared crowding, none. The cycles already deposit from 573 K in rev-vdW-DF2 (solid C), 598 K in r²SCAN+rVV10 (solid C), 548 K in optB88-vdW (solid C) and 823 K in RPBE (solid C), and only the favouring of that solid keeps this from counting. How much of it would form wasn't calculated. At 375 °C rev-vdW-DF2 favours solid C after Rh(CH2CHCH2)3, by 1.16 eV an atom. The model keeps such atoms on top, for another dose to remove, so a real film may be less pure, or that solid. As the precursor lands, a ligand already lets go of much of its hold on the metal, so its binding includes that, and its first barriers aren't those of the whole molecule. Whether a search finds such a form is partly chance, and can make similar precursors' binding differ by over 2 eV. The precursor's carbon has no sink in the model's main runs, so any that stays shuts the face, and limits the growth by assumption. A lack of deposition by the precursor alone, or a window's upper end, is therefore no sign that it's stable. In the other limit, if its carbon can also become graphite with no barrier, which may be too easy, the precursor alone first goes on depositing at 175 °C in rev-vdW-DF2. Only bare C atoms and chains become graphite, so any other fragments can jam the face, and delay that by over 100 K.", "rev-vdW-DF2": 623.0, "r²SCAN+rVV10": 623.0}, {"member": "NH3 and then H2", "note": "Perhaps lower in rev-vdW-DF2, r²SCAN+rVV10, optB88-vdW and RPBE. At 250 °C rev-vdW-DF2 favours solid C after Rh(CH2CHCH2)3, by 1.16 eV an atom; and C after NH3, by 1.05 eV an atom. The model keeps such atoms on top, for another dose to remove, so a real film may be less pure, or that solid. As the precursor lands, a ligand already lets go of much of its hold on the metal, so its binding includes that, and its first barriers aren't those of the whole molecule. Whether a search finds such a form is partly chance, and can make similar precursors' binding differ by over 2 eV. The precursor's carbon has no sink in the model's main runs, so any that stays shuts the face, and limits the growth by assumption. A lack of deposition by the precursor alone, or a window's upper end, is therefore no sign that it's stable. In the other limit, if its carbon can also become graphite with no barrier, which may be too easy, the precursor alone first goes on depositing at 175 °C in rev-vdW-DF2. Only bare C atoms and chains become graphite, so any other fragments can jam the face, and delay that by over 100 K.", "rev-vdW-DF2": 323.0, "r²SCAN+rVV10": 323.0, "optB88-vdW": 323.0, "RPBE": 323.0}, {"member": "O2", "note": "With shared crowding, 723 K. The cycles already deposit from 448 K in r²SCAN+rVV10 (solid C) and 448 K in RPBE (solid C), and only the favouring of that solid keeps this from counting. How much of it would form wasn't calculated. At 300 °C rev-vdW-DF2 favours solid C after Rh(CH2CHCH2)3, by 1.15 eV an atom; and RhO2 after O2, by 0.40 eV an atom. The model keeps such atoms on top, for another dose to remove, so a real film may be less pure, or that solid. As the precursor lands, a ligand already lets go of much of its hold on the metal, so its binding includes that, and its first barriers aren't those of the whole molecule. Whether a search finds such a form is partly chance, and can make similar precursors' binding differ by over 2 eV. The precursor's carbon has no sink in the model's main runs, so any that stays shuts the face, and limits the growth by assumption. A lack of deposition by the precursor alone, or a window's upper end, is therefore no sign that it's stable. In the other limit, if its carbon can also become graphite with no barrier, which may be too easy, the precursor alone first goes on depositing at 175 °C in rev-vdW-DF2. Only bare C atoms and chains become graphite, so any other fragments can jam the face, and delay that by over 100 K. RhO2 leaves as fast as its vapour pressure in the model allows at 350 to 400 °C in RPBE. That rate is an upper bound, and the pressure can be several powers of ten off, so any etching, onset or end of growth there is unsure. Up to 400 °C the film is etched as RhO2 in only some functionals (400 °C in RPBE), so that may be their error. At 400 °C that gas's vapour pressure is about 1e-16 Pa in rev-vdW-DF2, 1e-21 Pa in r²SCAN+rVV10, 1e-17 Pa in optB88-vdW and 1e-4 Pa in RPBE.", "rev-vdW-DF2": 448.0, "r²SCAN+rVV10": 498.0, "optB88-vdW": 473.0, "RPBE": 498.0}, {"member": "O2 and then CH3OH", "note": "With shared crowding, 698 K. The cycles already deposit from 448 K in r²SCAN+rVV10 (solid C) and 448 K in RPBE (solid C), and only the favouring of that solid keeps this from counting. How much of it would form wasn't calculated. At 275 °C rev-vdW-DF2 favours solid C after Rh(CH2CHCH2)3, by 1.17 eV an atom; and RhO2 after O2, by 0.39 eV an atom; and C after CH3OH, by 0.21 eV an atom. The model keeps such atoms on top, for another dose to remove, so a real film may be less pure, or that solid. Its outcome depends on steps whose tops weren't found. As the precursor lands, a ligand already lets go of much of its hold on the metal, so its binding includes that, and its first barriers aren't those of the whole molecule. Whether a search finds such a form is partly chance, and can make similar precursors' binding differ by over 2 eV. The precursor's carbon has no sink in the model's main runs, so any that stays shuts the face, and limits the growth by assumption. A lack of deposition by the precursor alone, or a window's upper end, is therefore no sign that it's stable. In the other limit, if its carbon can also become graphite with no barrier, which may be too easy, the precursor alone first goes on depositing at 175 °C in rev-vdW-DF2. Only bare C atoms and chains become graphite, so any other fragments can jam the face, and delay that by over 100 K. RhO2 leaves as fast as its vapour pressure in the model allows at 350 to 400 °C in RPBE. That rate is an upper bound, and the pressure can be several powers of ten off, so any etching, onset or end of growth there is unsure. At 150 °C in optB88-vdW the cycles don't settle, but swing, and their mean is given. Such swings need the model's uniform layer, and may not be real. Up to 400 °C the film is etched as RhO2 in only some functionals (400 °C in RPBE), so that may be their error. At 400 °C that gas's vapour pressure is about 1e-16 Pa in rev-vdW-DF2, 1e-21 Pa in r²SCAN+rVV10, 1e-17 Pa in optB88-vdW and 1e-4 Pa in RPBE.", "rev-vdW-DF2": 423.0, "r²SCAN+rVV10": 498.0, "optB88-vdW": 423.0, "RPBE": 498.0}, {"member": "O2 and then H2", "note": "With shared crowding, 348 K. The cycles already deposit from 323 K in rev-vdW-DF2 (solid C), 323 K in optB88-vdW (solid C) and 373 K in RPBE (solid C), and only the favouring of that solid keeps this from counting. How much of it would form wasn't calculated. At 275 °C rev-vdW-DF2 favours solid C after Rh(CH2CHCH2)3, by 1.17 eV an atom; and RhO2 after O2, by 0.39 eV an atom. The model keeps such atoms on top, for another dose to remove, so a real film may be less pure, or that solid. Its outcome depends on steps whose tops weren't found. As the precursor lands, a ligand already lets go of much of its hold on the metal, so its binding includes that, and its first barriers aren't those of the whole molecule. Whether a search finds such a form is partly chance, and can make similar precursors' binding differ by over 2 eV. The precursor's carbon has no sink in the model's main runs, so any that stays shuts the face, and limits the growth by assumption. A lack of deposition by the precursor alone, or a window's upper end, is therefore no sign that it's stable. In the other limit, if its carbon can also become graphite with no barrier, which may be too easy, the precursor alone first goes on depositing at 175 °C in rev-vdW-DF2. Only bare C atoms and chains become graphite, so any other fragments can jam the face, and delay that by over 100 K. RhO2 leaves as fast as its vapour pressure in the model allows at 350 to 400 °C in RPBE. That rate is an upper bound, and the pressure can be several powers of ten off, so any etching, onset or end of growth there is unsure. Up to 400 °C the film is etched as RhO2 in only some functionals (400 °C in RPBE), so that may be their error. At 400 °C that gas's vapour pressure is about 1e-16 Pa in rev-vdW-DF2, 1e-21 Pa in r²SCAN+rVV10, 1e-17 Pa in optB88-vdW and 1e-4 Pa in RPBE.", "rev-vdW-DF2": 373.0, "r²SCAN+rVV10": 348.0, "optB88-vdW": 423.0, "RPBE": 498.0}, {"member": "O2 and then NH3", "note": "With shared crowding, 523 K. The cycles already deposit from 423 K in rev-vdW-DF2 (solid C), 448 K in r²SCAN+rVV10 (solid C) and 448 K in RPBE (solid C), and only the favouring of that solid keeps this from counting. How much of it would form wasn't calculated. At 300 °C rev-vdW-DF2 favours solid C after Rh(CH2CHCH2)3, by 1.15 eV an atom; and RhO2 after O2, by 0.40 eV an atom; and RhO2 after NH3, by 0.39 eV an atom. The model keeps such atoms on top, for another dose to remove, so a real film may be less pure, or that solid. As the precursor lands, a ligand already lets go of much of its hold on the metal, so its binding includes that, and its first barriers aren't those of the whole molecule. Whether a search finds such a form is partly chance, and can make similar precursors' binding differ by over 2 eV. The precursor's carbon has no sink in the model's main runs, so any that stays shuts the face, and limits the growth by assumption. A lack of deposition by the precursor alone, or a window's upper end, is therefore no sign that it's stable. In the other limit, if its carbon can also become graphite with no barrier, which may be too easy, the precursor alone first goes on depositing at 175 °C in rev-vdW-DF2. Only bare C atoms and chains become graphite, so any other fragments can jam the face, and delay that by over 100 K. RhO2 leaves as fast as its vapour pressure in the model allows at 350 to 400 °C in RPBE. That rate is an upper bound, and the pressure can be several powers of ten off, so any etching, onset or end of growth there is unsure. At 150 °C in rev-vdW-DF2; 150 °C in optB88-vdW the cycles don't settle, but swing, and their mean is given. Such swings need the model's uniform layer, and may not be real. Up to 400 °C the film is etched as RhO2 in only some functionals (400 °C in RPBE), so that may be their error. At 400 °C that gas's vapour pressure is about 1e-16 Pa in rev-vdW-DF2, 1e-21 Pa in r²SCAN+rVV10, 1e-17 Pa in optB88-vdW and 1e-4 Pa in RPBE.", "rev-vdW-DF2": 448.0, "r²SCAN+rVV10": 473.0, "optB88-vdW": 423.0, "RPBE": 498.0}, {"member": "O3", "note": "With shared crowding, none. The cycles already deposit from 448 K in rev-vdW-DF2 (solid RhO2), 498 K in r²SCAN+rVV10 (solid Rh2O3) and 473 K in optB88-vdW (solid RhO2), and only the favouring of that solid keeps this from counting. How much of it would form wasn't calculated. At 325 °C rev-vdW-DF2 favours solid C after Rh(CH2CHCH2)3, by 1.14 eV an atom; and RhO2 after O3, by 1.15 eV an atom. The model keeps such atoms on top, for another dose to remove, so a real film may be less pure, or that solid. Its outcome depends on steps whose tops weren't found. As the precursor lands, a ligand already lets go of much of its hold on the metal, so its binding includes that, and its first barriers aren't those of the whole molecule. Whether a search finds such a form is partly chance, and can make similar precursors' binding differ by over 2 eV. The precursor's carbon has no sink in the model's main runs, so any that stays shuts the face, and limits the growth by assumption. A lack of deposition by the precursor alone, or a window's upper end, is therefore no sign that it's stable. In the other limit, if its carbon can also become graphite with no barrier, which may be too easy, the precursor alone first goes on depositing at 175 °C in rev-vdW-DF2. Only bare C atoms and chains become graphite, so any other fragments can jam the face, and delay that by over 100 K. At 175 °C in rev-vdW-DF2 the cycles don't settle, but swing, and their mean is given. Such swings need the model's uniform layer, and may not be real.", "rev-vdW-DF2": 523.0, "r²SCAN+rVV10": 523.0, "optB88-vdW": 498.0, "RPBE": 473.0}, {"member": "O3 and then H2", "note": "With shared crowding, 548 K. The cycles already deposit from 398 K in optB88-vdW (solid C), and only the favouring of that solid keeps this from counting. How much of it would form wasn't calculated. At 275 °C rev-vdW-DF2 favours solid C after Rh(CH2CHCH2)3, by 1.17 eV an atom; and RhO2 after O3, by 1.21 eV an atom. The model keeps such atoms on top, for another dose to remove, so a real film may be less pure, or that solid. Its outcome depends on steps whose tops weren't found. As the precursor lands, a ligand already lets go of much of its hold on the metal, so its binding includes that, and its first barriers aren't those of the whole molecule. Whether a search finds such a form is partly chance, and can make similar precursors' binding differ by over 2 eV. The precursor's carbon has no sink in the model's main runs, so any that stays shuts the face, and limits the growth by assumption. A lack of deposition by the precursor alone, or a window's upper end, is therefore no sign that it's stable. In the other limit, if its carbon can also become graphite with no barrier, which may be too easy, the precursor alone first goes on depositing at 175 °C in rev-vdW-DF2. Only bare C atoms and chains become graphite, so any other fragments can jam the face, and delay that by over 100 K. At 125 °C in rev-vdW-DF2; 150 °C in r²SCAN+rVV10 the cycles don't settle, but swing, and their mean is given. Such swings need the model's uniform layer, and may not be real.", "rev-vdW-DF2": 373.0, "r²SCAN+rVV10": 348.0, "optB88-vdW": 448.0, "RPBE": 398.0}, {"member": "chd", "note": "None up to 923 K in optB88-vdW and RPBE. Perhaps lower in rev-vdW-DF2 and r²SCAN+rVV10. With shared crowding, none. The cycles already deposit from 323 K in optB88-vdW (solid C) and 798 K in RPBE (solid C), and only the favouring of that solid keeps this from counting. How much of it would form wasn't calculated. At 75 °C rev-vdW-DF2 favours solid C after Rh(CH2CHCH2)3, by 0.43 eV an atom. The model keeps such atoms on top, for another dose to remove, so a real film may be less pure, or that solid. As the precursor lands, a ligand already lets go of much of its hold on the metal, so its binding includes that, and its first barriers aren't those of the whole molecule. Whether a search finds such a form is partly chance, and can make similar precursors' binding differ by over 2 eV. The precursor's carbon has no sink in the model's main runs, so any that stays shuts the face, and limits the growth by assumption. A lack of deposition by the precursor alone, or a window's upper end, is therefore no sign that it's stable. In the other limit, if its carbon can also become graphite with no barrier, which may be too easy, the precursor alone first goes on depositing at 175 °C in rev-vdW-DF2. Only bare C atoms and chains become graphite, so any other fragments can jam the face, and delay that by over 100 K. ", "rev-vdW-DF2": 323.0, "r²SCAN+rVV10": 323.0}], "agreement": {"margin": 25.0, "all methods but RPBE": {"on_each_member's_sign": {"agree": 16, "disagree": 0}, "on_each_pair's_order": {"agree": 78, "disagree": 0, "too_close_to_tell": 42}}, "all methods": {"on_each_member's_sign": {"agree": 16, "disagree": 0}, "on_each_pair's_order": {"agree": 74, "disagree": 1, "too_close_to_tell": 45}}, "r²SCAN+rVV10 against rev-vdW-DF2": {"on_each_member's_sign": {"agree": 16, "disagree": 0}, "on_each_pair's_order": {"agree": 84, "disagree": 0, "too_close_to_tell": 36}, "mean_difference": 17.2, "mean_absolute_difference_as_percent_of_the_mean_size": 5.4, "mean_absolute_difference_in_changes_between_members_as_percent_of_their_mean_size": 27.3}, "optB88-vdW against rev-vdW-DF2": {"on_each_member's_sign": {"agree": 14, "disagree": 0}, "on_each_pair's_order": {"agree": 66, "disagree": 0, "too_close_to_tell": 25}, "mean_difference": 5.36, "mean_absolute_difference_as_percent_of_the_mean_size": 4.6, "mean_absolute_difference_in_changes_between_members_as_percent_of_their_mean_size": 30.2}, "RPBE against rev-vdW-DF2": {"on_each_member's_sign": {"agree": 14, "disagree": 0}, "on_each_pair's_order": {"agree": 66, "disagree": 1, "too_close_to_tell": 24}, "mean_difference": 58.9, "mean_absolute_difference_as_percent_of_the_mean_size": 15.4, "mean_absolute_difference_in_changes_between_members_as_percent_of_their_mean_size": 84.0}}}, {"quantity": "the width of the film's window of self-limited growth up to 400 °C, in K (25 for each temperature in it)", "methods_and_checks": ["Our own mean-field simulations of thermal ALD on one face of the film, every 25 °C from 50 to 650 °C, with rate constants from plane-wave DFT: rev-vdW-DF2's structures and vibrations, and each functional's single points. Doses are 10 Pa of the precursor for 2 s and 100 Pa of each co-reactant for 10 s. optB88-vdW is close kin to rev-vdW-DF2, and RPBE has no dispersion, which can give a molecule a false barrier to landing. The model has only the film's own surface and buries free carbon only where a quantity says so, so it can miss the decomposition that ends a real window. It assumes that by-products never return, so that an uphill cycle can run, that a dose of Si or B limits itself, and that just one layer of a compound film can react in a cycle, and mixes freely. It also assumes that H and a co-reactant's own species don't crowd the precursor's, though in DFT's layers they do. Many windows rest on that, so a note gives rev-vdW-DF2's value with shared crowding where it differs. Each cycle has its own list of steps, whose choice can change a carbon-bearing precursor's growth hundreds of times, and decide whether there is any. A full layer can jam, since a step's products need their whole size in it, which can give a false lack of growth. Growth can be very sensitive to those sizes: making one residue 7% smaller cut one cycle's a hundredfold, and giving fragments that differ only in H their own sizes, in place of one, moved some onsets by over 200 K, in several functionals alike. Growth counts as the film's where it's near its composition, the precursor doesn't go on depositing with its residues, and no one foreign solid stays favoured, with over one atom a nm² of its foreign elements on the face, through all the doses (in unlimited growth, the precursor's) of the last cycle, or of most of the last ones where they swing. One usually is after some dose, so a real film may be impure. Growth doesn't count as self-limited where a longer dose of the precursor, or of a co-reactant with Al or Zn, was found to raise the deposit steeply, to several layers. All four functionals put every checked deposition from a halide, a carbonyl or RuO4 too far uphill, by about half of its enthalpy's mean size, so a lack of growth, or etching, may be false even where they agree. This model missed our pass mark against published processes (70% of each outcome right, and temperatures within 50 K, better than guessing their median and 75% in order). So did an earlier version, whose cases guided its changes. It ran at its own doses, on flat faces, and is fitted to no case, but wasn't built blind to any. Growth counted, self-limited or not, at any temperature that the paper tried, unless one foreign solid stayed favoured. The figures are rev-vdW-DF2's. Its new cases are too few for a pass. Of 6 processes that grew the metal, it grew it in 3, but all of those are just old cases with one more dose. In 6 that grew an oxide or a nitride, it grew no metal, but nothing else either. For 7 precursors, its temperatures of decomposition were a mean 219 K from the published ones (42% of the absolute temperature; +162 K with its sign), or 120 K (23%; +40 K) if their carbon can become graphite, against 85 K for guessing their median. Many of the published ones are only upper bounds, and one is disputed. On the old cases, which are no test of the changes, it grew the metal in 19 of the 24 that did (RPBE in 4, and rev-vdW-DF2 in 2 if every adsorbate crowds every other), and wrongly in 3 of the 11 that didn't. It was off by 78 K (16%; +58 K) in 18 lowest reported temperatures of growth, against 47 K for guessing, and by 267 K (50%; +255 K) in 8 of decomposition, or 126 K (24%; +37 K) with graphite, against 86 K. Temperatures outside 50 to 650 °C count as those ends, and without graphite 9 of the 15 precursors didn't decompose below 650 °C. Most of the processes that grew the metal burn the ligands of Ru, Rh or Ir, and none confirms the model's growth from a chloride, or of a silicide or an aluminide. The model also missed our pass mark on published processes for Co, Cu, Ni, Pt, W and four nitrides, with no silicide or aluminide among them. They were listed beforehand, but the model was then changed after runs on closely related cycles, and a few weren't calculated. In rev-vdW-DF2 it grew the metal in 13 of 15 that did (7 if every adsorbate crowds every other, and 4 in RPBE), though two of those were only a Cu precursor's own decomposition. The count stayed at 13 until more of nitrogen's steps were added, which made it 14, but that came after these results had been seen, so the gain is no test. It grew the metal in just 2 of 12 more that had been set aside as poorer tests. It grew a conducting nitride in 2 of 10 that did, and only from 450 °C. Of 28 that gave an oxide, another nitride or nothing, it wrongly grew the conductor in 11 (4 with that crowding), and nothing in 14. With O₂ or O₃ as the only co-reactant, all 12 processes of Co, Cu, Ni and W really gave oxides, but it gave the metal in 7. It was off by a mean 122 K (23% of the absolute temperature; +89 K with its sign) in 11 lowest reported temperatures of growth, most of all on the nitrides, against 79 K for guessing their median. In 11 temperatures of decomposition, many only bounds and none on Cu or Ni, it was off by 264 K (51%; +264 K), or 135 K (26%; +84 K) with graphite, against 66 K. Those figures count as 650 °C the 2 that didn't grow below that, and the 7 that didn't decompose (1 with graphite)."], "members": [{"member": "(CH3)2NNH2", "note": "With shared crowding, 175 K. As the precursor lands, a ligand already lets go of much of its hold on the metal, so its binding includes that, and its first barriers aren't those of the whole molecule. Whether a search finds such a form is partly chance, and can make similar precursors' binding differ by over 2 eV. The precursor's carbon has no sink in the model's main runs, so any that stays shuts the face, and limits the growth by assumption. A lack of deposition by the precursor alone, or a window's upper end, is therefore no sign that it's stable. In the other limit, if its carbon can also become graphite with no barrier, which may be too easy, the precursor alone first goes on depositing at 175 °C in rev-vdW-DF2. Only bare C atoms and chains become graphite, so any other fragments can jam the face, and delay that by over 100 K. At 200 °C in rev-vdW-DF2; 275 °C in r²SCAN+rVV10; 300 °C in RPBE the cycles don't settle, but swing, and their mean is given. Such swings need the model's uniform layer, and may not be real.", "rev-vdW-DF2": 0.0, "r²SCAN+rVV10": 0.0, "optB88-vdW": 0.0, "RPBE": 100.0}, {"member": "(CH3)3CNH2", "note": "As the precursor lands, a ligand already lets go of much of its hold on the metal, so its binding includes that, and its first barriers aren't those of the whole molecule. Whether a search finds such a form is partly chance, and can make similar precursors' binding differ by over 2 eV. The precursor's carbon has no sink in the model's main runs, so any that stays shuts the face, and limits the growth by assumption. A lack of deposition by the precursor alone, or a window's upper end, is therefore no sign that it's stable. In the other limit, if its carbon can also become graphite with no barrier, which may be too easy, the precursor alone first goes on depositing at 175 °C in rev-vdW-DF2. Only bare C atoms and chains become graphite, so any other fragments can jam the face, and delay that by over 100 K.", "rev-vdW-DF2": 0.0, "r²SCAN+rVV10": 0.0, "optB88-vdW": 0.0, "RPBE": 0.0}, {"member": "CH3CH(CH3)OH", "note": "As the precursor lands, a ligand already lets go of much of its hold on the metal, so its binding includes that, and its first barriers aren't those of the whole molecule. Whether a search finds such a form is partly chance, and can make similar precursors' binding differ by over 2 eV. The precursor's carbon has no sink in the model's main runs, so any that stays shuts the face, and limits the growth by assumption. A lack of deposition by the precursor alone, or a window's upper end, is therefore no sign that it's stable. In the other limit, if its carbon can also become graphite with no barrier, which may be too easy, the precursor alone first goes on depositing at 175 °C in rev-vdW-DF2. Only bare C atoms and chains become graphite, so any other fragments can jam the face, and delay that by over 100 K.", "rev-vdW-DF2": 0.0, "r²SCAN+rVV10": 0.0, "optB88-vdW": 0.0, "RPBE": 0.0}, {"member": "CH3CH2I and then H2", "note": "With shared crowding, 375 K. The precursor's own deposition leaves 75 K of rev-vdW-DF2's window if its carbon can also become graphite with no barrier. At 250 °C rev-vdW-DF2 favours solid C after Rh(CH2CHCH2)3, by 1.16 eV an atom; and C after CH3CH2I, by 1.11 eV an atom. The model keeps such atoms on top, for another dose to remove, so a real film may be less pure, or that solid. As the precursor lands, a ligand already lets go of much of its hold on the metal, so its binding includes that, and its first barriers aren't those of the whole molecule. Whether a search finds such a form is partly chance, and can make similar precursors' binding differ by over 2 eV. The precursor's carbon has no sink in the model's main runs, so any that stays shuts the face, and limits the growth by assumption. A lack of deposition by the precursor alone, or a window's upper end, is therefore no sign that it's stable. In the other limit, if its carbon can also become graphite with no barrier, which may be too easy, the precursor alone first goes on depositing at 175 °C in rev-vdW-DF2. Only bare C atoms and chains become graphite, so any other fragments can jam the face, and delay that by over 100 K.", "rev-vdW-DF2": 325.0, "r²SCAN+rVV10": 375.0, "optB88-vdW": 225.0, "RPBE": 50.0}, {"member": "CH3CH2OH", "note": "As the precursor lands, a ligand already lets go of much of its hold on the metal, so its binding includes that, and its first barriers aren't those of the whole molecule. Whether a search finds such a form is partly chance, and can make similar precursors' binding differ by over 2 eV. The precursor's carbon has no sink in the model's main runs, so any that stays shuts the face, and limits the growth by assumption. A lack of deposition by the precursor alone, or a window's upper end, is therefore no sign that it's stable. In the other limit, if its carbon can also become graphite with no barrier, which may be too easy, the precursor alone first goes on depositing at 175 °C in rev-vdW-DF2. Only bare C atoms and chains become graphite, so any other fragments can jam the face, and delay that by over 100 K.", "rev-vdW-DF2": 0.0, "r²SCAN+rVV10": 0.0, "optB88-vdW": 0.0, "RPBE": 0.0}, {"member": "CH3OH", "note": "As the precursor lands, a ligand already lets go of much of its hold on the metal, so its binding includes that, and its first barriers aren't those of the whole molecule. Whether a search finds such a form is partly chance, and can make similar precursors' binding differ by over 2 eV. The precursor's carbon has no sink in the model's main runs, so any that stays shuts the face, and limits the growth by assumption. A lack of deposition by the precursor alone, or a window's upper end, is therefore no sign that it's stable. In the other limit, if its carbon can also become graphite with no barrier, which may be too easy, the precursor alone first goes on depositing at 175 °C in rev-vdW-DF2. Only bare C atoms and chains become graphite, so any other fragments can jam the face, and delay that by over 100 K.", "rev-vdW-DF2": 0.0, "r²SCAN+rVV10": 0.0, "optB88-vdW": 0.0, "RPBE": 0.0}, {"member": "H2", "note": "With shared crowding, 375 K. The precursor's own deposition leaves 75 K of rev-vdW-DF2's window if its carbon can also become graphite with no barrier. At 250 °C rev-vdW-DF2 favours solid C after Rh(CH2CHCH2)3, by 1.16 eV an atom. The model keeps such atoms on top, for another dose to remove, so a real film may be less pure, or that solid. As the precursor lands, a ligand already lets go of much of its hold on the metal, so its binding includes that, and its first barriers aren't those of the whole molecule. Whether a search finds such a form is partly chance, and can make similar precursors' binding differ by over 2 eV. The precursor's carbon has no sink in the model's main runs, so any that stays shuts the face, and limits the growth by assumption. A lack of deposition by the precursor alone, or a window's upper end, is therefore no sign that it's stable. In the other limit, if its carbon can also become graphite with no barrier, which may be too easy, the precursor alone first goes on depositing at 175 °C in rev-vdW-DF2. Only bare C atoms and chains become graphite, so any other fragments can jam the face, and delay that by over 100 K.", "rev-vdW-DF2": 325.0, "r²SCAN+rVV10": 375.0, "optB88-vdW": 225.0, "RPBE": 50.0}, {"member": "H2O", "note": "With shared crowding, 0 K. The precursor's own deposition leaves 0 K of rev-vdW-DF2's window if its carbon can also become graphite with no barrier. At 350 °C rev-vdW-DF2 favours solid C after Rh(CH2CHCH2)3, by 1.14 eV an atom. The model keeps such atoms on top, for another dose to remove, so a real film may be less pure, or that solid. As the precursor lands, a ligand already lets go of much of its hold on the metal, so its binding includes that, and its first barriers aren't those of the whole molecule. Whether a search finds such a form is partly chance, and can make similar precursors' binding differ by over 2 eV. The precursor's carbon has no sink in the model's main runs, so any that stays shuts the face, and limits the growth by assumption. A lack of deposition by the precursor alone, or a window's upper end, is therefore no sign that it's stable. In the other limit, if its carbon can also become graphite with no barrier, which may be too easy, the precursor alone first goes on depositing at 175 °C in rev-vdW-DF2. Only bare C atoms and chains become graphite, so any other fragments can jam the face, and delay that by over 100 K. Growth counts as self-limited at 625 to 650 °C in RPBE, though it's unlimited at a lower temperature. Only thresholds tell the two apart, so it may still rise in step with the dose.", "rev-vdW-DF2": 125.0, "r²SCAN+rVV10": 100.0, "optB88-vdW": 50.0, "RPBE": 0.0}, {"member": "H2O2", "note": "With shared crowding, 0 K. The precursor's own deposition leaves 0 K of rev-vdW-DF2's window if its carbon can also become graphite with no barrier. At 300 °C rev-vdW-DF2 favours solid C after Rh(CH2CHCH2)3, by 1.15 eV an atom; and RhO2 after H2O2, by 0.09 eV an atom. The model keeps such atoms on top, for another dose to remove, so a real film may be less pure, or that solid. Its outcome depends on steps whose tops weren't found. As the precursor lands, a ligand already lets go of much of its hold on the metal, so its binding includes that, and its first barriers aren't those of the whole molecule. Whether a search finds such a form is partly chance, and can make similar precursors' binding differ by over 2 eV. The precursor's carbon has no sink in the model's main runs, so any that stays shuts the face, and limits the growth by assumption. A lack of deposition by the precursor alone, or a window's upper end, is therefore no sign that it's stable. In the other limit, if its carbon can also become graphite with no barrier, which may be too easy, the precursor alone first goes on depositing at 175 °C in rev-vdW-DF2. Only bare C atoms and chains become graphite, so any other fragments can jam the face, and delay that by over 100 K.", "rev-vdW-DF2": 225.0, "r²SCAN+rVV10": 175.0, "optB88-vdW": 125.0, "RPBE": 150.0}, {"member": "HCHO", "note": "As the precursor lands, a ligand already lets go of much of its hold on the metal, so its binding includes that, and its first barriers aren't those of the whole molecule. Whether a search finds such a form is partly chance, and can make similar precursors' binding differ by over 2 eV. The precursor's carbon has no sink in the model's main runs, so any that stays shuts the face, and limits the growth by assumption. A lack of deposition by the precursor alone, or a window's upper end, is therefore no sign that it's stable. In the other limit, if its carbon can also become graphite with no barrier, which may be too easy, the precursor alone first goes on depositing at 175 °C in rev-vdW-DF2. Only bare C atoms and chains become graphite, so any other fragments can jam the face, and delay that by over 100 K. Growth counts as self-limited at 650 °C in RPBE, though it's unlimited at a lower temperature. Only thresholds tell the two apart, so it may still rise in step with the dose. ", "rev-vdW-DF2": 0.0, "r²SCAN+rVV10": 0.0, "optB88-vdW": 0.0, "RPBE": 0.0}, {"member": "HCOOH", "note": "With shared crowding, 25 K. As the precursor lands, a ligand already lets go of much of its hold on the metal, so its binding includes that, and its first barriers aren't those of the whole molecule. Whether a search finds such a form is partly chance, and can make similar precursors' binding differ by over 2 eV. The precursor's carbon has no sink in the model's main runs, so any that stays shuts the face, and limits the growth by assumption. A lack of deposition by the precursor alone, or a window's upper end, is therefore no sign that it's stable. In the other limit, if its carbon can also become graphite with no barrier, which may be too easy, the precursor alone first goes on depositing at 175 °C in rev-vdW-DF2. Only bare C atoms and chains become graphite, so any other fragments can jam the face, and delay that by over 100 K. At 50 °C in optB88-vdW the cycles don't settle, but swing, and their mean is given. Such swings need the model's uniform layer, and may not be real.", "rev-vdW-DF2": 0.0, "r²SCAN+rVV10": 0.0, "optB88-vdW": 0.0, "RPBE": 0.0}, {"member": "HI and then H2", "note": "With shared crowding, 250 K. The precursor's own deposition leaves 75 K of rev-vdW-DF2's window if its carbon can also become graphite with no barrier. At 250 °C rev-vdW-DF2 favours solid C after Rh(CH2CHCH2)3, by 1.16 eV an atom; and C after HI, by 0.83 eV an atom. The model keeps such atoms on top, for another dose to remove, so a real film may be less pure, or that solid. As the precursor lands, a ligand already lets go of much of its hold on the metal, so its binding includes that, and its first barriers aren't those of the whole molecule. Whether a search finds such a form is partly chance, and can make similar precursors' binding differ by over 2 eV. The precursor's carbon has no sink in the model's main runs, so any that stays shuts the face, and limits the growth by assumption. A lack of deposition by the precursor alone, or a window's upper end, is therefore no sign that it's stable. In the other limit, if its carbon can also become graphite with no barrier, which may be too easy, the precursor alone first goes on depositing at 175 °C in rev-vdW-DF2. Only bare C atoms and chains become graphite, so any other fragments can jam the face, and delay that by over 100 K.", "rev-vdW-DF2": 325.0, "r²SCAN+rVV10": 350.0, "optB88-vdW": 200.0, "RPBE": 50.0}, {"member": "N2H4", "note": "With shared crowding, 150 K. The precursor's own deposition leaves 0 K of rev-vdW-DF2's window if its carbon can also become graphite with no barrier. At 325 °C rev-vdW-DF2 favours solid C after Rh(CH2CHCH2)3, by 1.16 eV an atom. The model keeps such atoms on top, for another dose to remove, so a real film may be less pure, or that solid. As the precursor lands, a ligand already lets go of much of its hold on the metal, so its binding includes that, and its first barriers aren't those of the whole molecule. Whether a search finds such a form is partly chance, and can make similar precursors' binding differ by over 2 eV. The precursor's carbon has no sink in the model's main runs, so any that stays shuts the face, and limits the growth by assumption. A lack of deposition by the precursor alone, or a window's upper end, is therefore no sign that it's stable. In the other limit, if its carbon can also become graphite with no barrier, which may be too easy, the precursor alone first goes on depositing at 175 °C in rev-vdW-DF2. Only bare C atoms and chains become graphite, so any other fragments can jam the face, and delay that by over 100 K.", "rev-vdW-DF2": 175.0, "r²SCAN+rVV10": 125.0, "optB88-vdW": 75.0, "RPBE": 125.0}, {"member": "N2O", "note": "With shared crowding, 25 K. The precursor's own deposition leaves 0 K of rev-vdW-DF2's window if its carbon can also become graphite with no barrier. At 350 °C rev-vdW-DF2 favours solid C after Rh(CH2CHCH2)3, by 1.14 eV an atom; and RhO2 after N2O, by 0.07 eV an atom. The model keeps such atoms on top, for another dose to remove, so a real film may be less pure, or that solid. As the precursor lands, a ligand already lets go of much of its hold on the metal, so its binding includes that, and its first barriers aren't those of the whole molecule. Whether a search finds such a form is partly chance, and can make similar precursors' binding differ by over 2 eV. The precursor's carbon has no sink in the model's main runs, so any that stays shuts the face, and limits the growth by assumption. A lack of deposition by the precursor alone, or a window's upper end, is therefore no sign that it's stable. In the other limit, if its carbon can also become graphite with no barrier, which may be too easy, the precursor alone first goes on depositing at 175 °C in rev-vdW-DF2. Only bare C atoms and chains become graphite, so any other fragments can jam the face, and delay that by over 100 K.", "rev-vdW-DF2": 150.0, "r²SCAN+rVV10": 125.0, "optB88-vdW": 75.0, "RPBE": 50.0}, {"member": "NH3", "note": "With shared crowding, 0 K. The precursor's own deposition leaves 0 K of rev-vdW-DF2's window if its carbon can also become graphite with no barrier. At 375 °C rev-vdW-DF2 favours solid C after Rh(CH2CHCH2)3, by 1.16 eV an atom. The model keeps such atoms on top, for another dose to remove, so a real film may be less pure, or that solid. As the precursor lands, a ligand already lets go of much of its hold on the metal, so its binding includes that, and its first barriers aren't those of the whole molecule. Whether a search finds such a form is partly chance, and can make similar precursors' binding differ by over 2 eV. The precursor's carbon has no sink in the model's main runs, so any that stays shuts the face, and limits the growth by assumption. A lack of deposition by the precursor alone, or a window's upper end, is therefore no sign that it's stable. In the other limit, if its carbon can also become graphite with no barrier, which may be too easy, the precursor alone first goes on depositing at 175 °C in rev-vdW-DF2. Only bare C atoms and chains become graphite, so any other fragments can jam the face, and delay that by over 100 K.", "rev-vdW-DF2": 75.0, "r²SCAN+rVV10": 75.0, "optB88-vdW": 0.0, "RPBE": 0.0}, {"member": "NH3 and then H2", "note": "With shared crowding, 375 K. The precursor's own deposition leaves 75 K of rev-vdW-DF2's window if its carbon can also become graphite with no barrier. At 250 °C rev-vdW-DF2 favours solid C after Rh(CH2CHCH2)3, by 1.16 eV an atom; and C after NH3, by 1.05 eV an atom. The model keeps such atoms on top, for another dose to remove, so a real film may be less pure, or that solid. As the precursor lands, a ligand already lets go of much of its hold on the metal, so its binding includes that, and its first barriers aren't those of the whole molecule. Whether a search finds such a form is partly chance, and can make similar precursors' binding differ by over 2 eV. The precursor's carbon has no sink in the model's main runs, so any that stays shuts the face, and limits the growth by assumption. A lack of deposition by the precursor alone, or a window's upper end, is therefore no sign that it's stable. In the other limit, if its carbon can also become graphite with no barrier, which may be too easy, the precursor alone first goes on depositing at 175 °C in rev-vdW-DF2. Only bare C atoms and chains become graphite, so any other fragments can jam the face, and delay that by over 100 K.", "rev-vdW-DF2": 325.0, "r²SCAN+rVV10": 375.0, "optB88-vdW": 225.0, "RPBE": 50.0}, {"member": "O2", "note": "With shared crowding, 0 K. The precursor's own deposition leaves 0 K of rev-vdW-DF2's window if its carbon can also become graphite with no barrier. At 300 °C rev-vdW-DF2 favours solid C after Rh(CH2CHCH2)3, by 1.15 eV an atom; and RhO2 after O2, by 0.40 eV an atom. The model keeps such atoms on top, for another dose to remove, so a real film may be less pure, or that solid. As the precursor lands, a ligand already lets go of much of its hold on the metal, so its binding includes that, and its first barriers aren't those of the whole molecule. Whether a search finds such a form is partly chance, and can make similar precursors' binding differ by over 2 eV. The precursor's carbon has no sink in the model's main runs, so any that stays shuts the face, and limits the growth by assumption. A lack of deposition by the precursor alone, or a window's upper end, is therefore no sign that it's stable. In the other limit, if its carbon can also become graphite with no barrier, which may be too easy, the precursor alone first goes on depositing at 175 °C in rev-vdW-DF2. Only bare C atoms and chains become graphite, so any other fragments can jam the face, and delay that by over 100 K. RhO2 leaves as fast as its vapour pressure in the model allows at 350 to 400 °C in RPBE. That rate is an upper bound, and the pressure can be several powers of ten off, so any etching, onset or end of growth there is unsure. Up to 400 °C the film is etched as RhO2 in only some functionals (400 °C in RPBE), so that may be their error. At 400 °C that gas's vapour pressure is about 1e-16 Pa in rev-vdW-DF2, 1e-21 Pa in r²SCAN+rVV10, 1e-17 Pa in optB88-vdW and 1e-4 Pa in RPBE.", "rev-vdW-DF2": 250.0, "r²SCAN+rVV10": 200.0, "optB88-vdW": 125.0, "RPBE": 175.0}, {"member": "O2 and then CH3OH", "note": "With shared crowding, 0 K. The precursor's own deposition leaves 25 K of rev-vdW-DF2's window if its carbon can also become graphite with no barrier. At 275 °C rev-vdW-DF2 favours solid C after Rh(CH2CHCH2)3, by 1.17 eV an atom; and RhO2 after O2, by 0.39 eV an atom; and C after CH3OH, by 0.21 eV an atom. The model keeps such atoms on top, for another dose to remove, so a real film may be less pure, or that solid. Its outcome depends on steps whose tops weren't found. As the precursor lands, a ligand already lets go of much of its hold on the metal, so its binding includes that, and its first barriers aren't those of the whole molecule. Whether a search finds such a form is partly chance, and can make similar precursors' binding differ by over 2 eV. The precursor's carbon has no sink in the model's main runs, so any that stays shuts the face, and limits the growth by assumption. A lack of deposition by the precursor alone, or a window's upper end, is therefore no sign that it's stable. In the other limit, if its carbon can also become graphite with no barrier, which may be too easy, the precursor alone first goes on depositing at 175 °C in rev-vdW-DF2. Only bare C atoms and chains become graphite, so any other fragments can jam the face, and delay that by over 100 K. RhO2 leaves as fast as its vapour pressure in the model allows at 350 to 400 °C in RPBE. That rate is an upper bound, and the pressure can be several powers of ten off, so any etching, onset or end of growth there is unsure. At 150 °C in optB88-vdW the cycles don't settle, but swing, and their mean is given. Such swings need the model's uniform layer, and may not be real. Up to 400 °C the film is etched as RhO2 in only some functionals (400 °C in RPBE), so that may be their error. At 400 °C that gas's vapour pressure is about 1e-16 Pa in rev-vdW-DF2, 1e-21 Pa in r²SCAN+rVV10, 1e-17 Pa in optB88-vdW and 1e-4 Pa in RPBE.", "rev-vdW-DF2": 275.0, "r²SCAN+rVV10": 200.0, "optB88-vdW": 175.0, "RPBE": 175.0}, {"member": "O2 and then H2", "note": "With shared crowding, 350 K. The precursor's own deposition leaves 50 K of rev-vdW-DF2's window if its carbon can also become graphite with no barrier. At 275 °C rev-vdW-DF2 favours solid C after Rh(CH2CHCH2)3, by 1.17 eV an atom; and RhO2 after O2, by 0.39 eV an atom. The model keeps such atoms on top, for another dose to remove, so a real film may be less pure, or that solid. Its outcome depends on steps whose tops weren't found. As the precursor lands, a ligand already lets go of much of its hold on the metal, so its binding includes that, and its first barriers aren't those of the whole molecule. Whether a search finds such a form is partly chance, and can make similar precursors' binding differ by over 2 eV. The precursor's carbon has no sink in the model's main runs, so any that stays shuts the face, and limits the growth by assumption. A lack of deposition by the precursor alone, or a window's upper end, is therefore no sign that it's stable. In the other limit, if its carbon can also become graphite with no barrier, which may be too easy, the precursor alone first goes on depositing at 175 °C in rev-vdW-DF2. Only bare C atoms and chains become graphite, so any other fragments can jam the face, and delay that by over 100 K. RhO2 leaves as fast as its vapour pressure in the model allows at 350 to 400 °C in RPBE. That rate is an upper bound, and the pressure can be several powers of ten off, so any etching, onset or end of growth there is unsure. Up to 400 °C the film is etched as RhO2 in only some functionals (400 °C in RPBE), so that may be their error. At 400 °C that gas's vapour pressure is about 1e-16 Pa in rev-vdW-DF2, 1e-21 Pa in r²SCAN+rVV10, 1e-17 Pa in optB88-vdW and 1e-4 Pa in RPBE.", "rev-vdW-DF2": 300.0, "r²SCAN+rVV10": 350.0, "optB88-vdW": 175.0, "RPBE": 150.0}, {"member": "O2 and then NH3", "note": "With shared crowding, 50 K. The precursor's own deposition leaves 0 K of rev-vdW-DF2's window if its carbon can also become graphite with no barrier. At 300 °C rev-vdW-DF2 favours solid C after Rh(CH2CHCH2)3, by 1.15 eV an atom; and RhO2 after O2, by 0.40 eV an atom; and RhO2 after NH3, by 0.39 eV an atom. The model keeps such atoms on top, for another dose to remove, so a real film may be less pure, or that solid. As the precursor lands, a ligand already lets go of much of its hold on the metal, so its binding includes that, and its first barriers aren't those of the whole molecule. Whether a search finds such a form is partly chance, and can make similar precursors' binding differ by over 2 eV. The precursor's carbon has no sink in the model's main runs, so any that stays shuts the face, and limits the growth by assumption. A lack of deposition by the precursor alone, or a window's upper end, is therefore no sign that it's stable. In the other limit, if its carbon can also become graphite with no barrier, which may be too easy, the precursor alone first goes on depositing at 175 °C in rev-vdW-DF2. Only bare C atoms and chains become graphite, so any other fragments can jam the face, and delay that by over 100 K. RhO2 leaves as fast as its vapour pressure in the model allows at 350 to 400 °C in RPBE. That rate is an upper bound, and the pressure can be several powers of ten off, so any etching, onset or end of growth there is unsure. At 150 °C in rev-vdW-DF2; 150 °C in optB88-vdW the cycles don't settle, but swing, and their mean is given. Such swings need the model's uniform layer, and may not be real. Up to 400 °C the film is etched as RhO2 in only some functionals (400 °C in RPBE), so that may be their error. At 400 °C that gas's vapour pressure is about 1e-16 Pa in rev-vdW-DF2, 1e-21 Pa in r²SCAN+rVV10, 1e-17 Pa in optB88-vdW and 1e-4 Pa in RPBE.", "rev-vdW-DF2": 250.0, "r²SCAN+rVV10": 225.0, "optB88-vdW": 150.0, "RPBE": 175.0}, {"member": "O3", "note": "With shared crowding, 0 K. The precursor's own deposition leaves 0 K of rev-vdW-DF2's window if its carbon can also become graphite with no barrier. At 325 °C rev-vdW-DF2 favours solid C after Rh(CH2CHCH2)3, by 1.14 eV an atom; and RhO2 after O3, by 1.15 eV an atom. The model keeps such atoms on top, for another dose to remove, so a real film may be less pure, or that solid. Its outcome depends on steps whose tops weren't found. As the precursor lands, a ligand already lets go of much of its hold on the metal, so its binding includes that, and its first barriers aren't those of the whole molecule. Whether a search finds such a form is partly chance, and can make similar precursors' binding differ by over 2 eV. The precursor's carbon has no sink in the model's main runs, so any that stays shuts the face, and limits the growth by assumption. A lack of deposition by the precursor alone, or a window's upper end, is therefore no sign that it's stable. In the other limit, if its carbon can also become graphite with no barrier, which may be too easy, the precursor alone first goes on depositing at 175 °C in rev-vdW-DF2. Only bare C atoms and chains become graphite, so any other fragments can jam the face, and delay that by over 100 K. At 175 °C in rev-vdW-DF2 the cycles don't settle, but swing, and their mean is given. Such swings need the model's uniform layer, and may not be real.", "rev-vdW-DF2": 175.0, "r²SCAN+rVV10": 175.0, "optB88-vdW": 100.0, "RPBE": 225.0}, {"member": "O3 and then H2", "note": "With shared crowding, 150 K. The precursor's own deposition leaves 50 K of rev-vdW-DF2's window if its carbon can also become graphite with no barrier. At 275 °C rev-vdW-DF2 favours solid C after Rh(CH2CHCH2)3, by 1.17 eV an atom; and RhO2 after O3, by 1.21 eV an atom. The model keeps such atoms on top, for another dose to remove, so a real film may be less pure, or that solid. Its outcome depends on steps whose tops weren't found. As the precursor lands, a ligand already lets go of much of its hold on the metal, so its binding includes that, and its first barriers aren't those of the whole molecule. Whether a search finds such a form is partly chance, and can make similar precursors' binding differ by over 2 eV. The precursor's carbon has no sink in the model's main runs, so any that stays shuts the face, and limits the growth by assumption. A lack of deposition by the precursor alone, or a window's upper end, is therefore no sign that it's stable. In the other limit, if its carbon can also become graphite with no barrier, which may be too easy, the precursor alone first goes on depositing at 175 °C in rev-vdW-DF2. Only bare C atoms and chains become graphite, so any other fragments can jam the face, and delay that by over 100 K. At 125 °C in rev-vdW-DF2; 150 °C in r²SCAN+rVV10 the cycles don't settle, but swing, and their mean is given. Such swings need the model's uniform layer, and may not be real.", "rev-vdW-DF2": 300.0, "r²SCAN+rVV10": 350.0, "optB88-vdW": 150.0, "RPBE": 300.0}, {"member": "chd", "note": "With shared crowding, 0 K. At 75 °C rev-vdW-DF2 favours solid C after Rh(CH2CHCH2)3, by 0.43 eV an atom. The model keeps such atoms on top, for another dose to remove, so a real film may be less pure, or that solid. As the precursor lands, a ligand already lets go of much of its hold on the metal, so its binding includes that, and its first barriers aren't those of the whole molecule. Whether a search finds such a form is partly chance, and can make similar precursors' binding differ by over 2 eV. The precursor's carbon has no sink in the model's main runs, so any that stays shuts the face, and limits the growth by assumption. A lack of deposition by the precursor alone, or a window's upper end, is therefore no sign that it's stable. In the other limit, if its carbon can also become graphite with no barrier, which may be too easy, the precursor alone first goes on depositing at 175 °C in rev-vdW-DF2. Only bare C atoms and chains become graphite, so any other fragments can jam the face, and delay that by over 100 K. ", "rev-vdW-DF2": 50.0, "r²SCAN+rVV10": 75.0, "optB88-vdW": 0.0, "RPBE": 0.0}], "agreement": {"margin": 25.0, "all methods but RPBE": {"on_each_member's_sign": {"agree": 14, "disagree": 0, "too_close_to_tell": 9}, "on_each_pair's_order": {"agree": 179, "disagree": 0, "too_close_to_tell": 74}}, "all methods": {"on_each_member's_sign": {"agree": 13, "disagree": 0, "too_close_to_tell": 10}, "on_each_pair's_order": {"agree": 133, "disagree": 44, "too_close_to_tell": 76}}, "r²SCAN+rVV10 against rev-vdW-DF2": {"on_each_member's_sign": {"agree": 16, "disagree": 0, "too_close_to_tell": 7}, "on_each_pair's_order": {"agree": 198, "disagree": 0, "too_close_to_tell": 55}, "mean_difference": 0.0, "mean_absolute_difference_as_percent_of_the_mean_size": 16.4, "mean_absolute_difference_in_changes_between_members_as_percent_of_their_mean_size": 26.9}, "optB88-vdW against rev-vdW-DF2": {"on_each_member's_sign": {"agree": 14, "disagree": 0, "too_close_to_tell": 9}, "on_each_pair's_order": {"agree": 183, "disagree": 0, "too_close_to_tell": 70}, "mean_difference": -68.5, "mean_absolute_difference_as_percent_of_the_mean_size": 43.2, "mean_absolute_difference_in_changes_between_members_as_percent_of_their_mean_size": 37.4}, "RPBE against rev-vdW-DF2": {"on_each_member's_sign": {"agree": 13, "disagree": 0, "too_close_to_tell": 10}, "on_each_pair's_order": {"agree": 137, "disagree": 37, "too_close_to_tell": 79}, "mean_difference": -79.3, "mean_absolute_difference_as_percent_of_the_mean_size": 58.2, "mean_absolute_difference_in_changes_between_members_as_percent_of_their_mean_size": 78.5}}}]}